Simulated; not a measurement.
{"subject": "Segregation of Ti to the Σ3 (111)[1-10] symmetric tilt boundary of Rh (fcc)", "series": ["Guests at the Σ3 (111)[1-10] symmetric tilt boundary of Rh (fcc), in which the guest changes", "Ti at the grain boundaries of Rh (fcc), in which the boundary changes", "Ti at the Σ3 (111)[1-10] symmetric tilt boundary of fcc metals, in which the host changes"], "method": "Plane-wave PAW r²SCAN, at a cutoff of 450 eV, with no spin–orbit coupling, zero-point energy or entropy. The periodic cell has 144 sites and one guest for every 0.75 nm² of the boundary, 9.3 Å from its images. Its size is fixed, and its second boundary, whose atoms are held, is 13.2 Å away. The learned potential PET-MAD proposed forms at the boundary from 15 starts. r²SCAN relaxed 2 of those forms, mostly the likeliest to be lowest. The perfect crystal, in a cell of 108 sites, was searched likewise. The starts had the guest both on sites and in holes, and an atom that it replaces goes to the perfect crystal. A guest beside a vacancy wasn't tried, and a large one may lie lower there. Relaxations ran to 0.015 eV/Å, looser than the program's default, on 6 k-points with a Gaussian smearing of 0.25 eV. Each energy is a single point on 30 k-points, at a smearing of 0.15 eV, with a search for lower electronic states, extrapolated to no smearing. In those the program solves a few k-points and interpolates to the rest, which isn't its default, and the search's trials take a coarser mesh. The other cells' meshes are about as dense. The other methods are such single points on r²SCAN's lowest structures, scaled to their own volume of Rh: PBEsol (360 eV, lengths × 0.9943) and RPBE (360 eV, lengths × 1.0142). Neighbours are an element's atoms up to 1.25 times as far as its nearest. A segregation energy is a form's energy less that of the guest's lowest form in the perfect crystal, so a negative one means that the boundary binds it. Whether the guest would dissolve or precipitate isn't tested.", "known_errors": "In our tests on 14 cases in metals, twice the area moved the lowest segregation energy by 0.04 eV on average (6% of the mean size, and at most 0.20 eV), and the change in the work of separation by 0.05 eV on average (5% of the mean size, and at most 0.39 eV). Harder searches on other potentials found a form over 0.05 eV lower, in the bulk or at the boundary, in none of 40 random cases, and on the faces in 1 of 40.", "lab_check": "This sort missed its lab check, of segregation energies in metals. Differences between guests' enthalpies in one metal were off by 0.43 eV, or 139% of their measured size. The median of three of our higher-energy boundaries stood for a polycrystal. Ours is the lowest site's energy at 0 K, while a measurement is made hot, and averages over many sites.", "clean_boundary": {"method": "r²SCAN", "crystal": "fcc", "sigma": 3, "disorientation_deg": 60.0, "energy_J_m2": 0.133, "excess_volume_A": 0.0, "work_of_separation_J_m2": 4.39, "roomiest_hole_radius_A": 1.9, "roomiest_hole_radius_in_the_bulk_A": 1.9, "repeat_in_coincidence_cells": 1, "found_by": "A search of 3,485 trials on interatomic potentials, ranked by the learned PET-MAD, varied the grains' slide, the boundary's number of atoms and its repeat, at the crystal's composition. r²SCAN relaxed the lowest candidates, and this is the lowest of those that ended soundly, or the simplest that ties with it."}, "in_the_perfect_crystal": [{"form": "in place of Rh", "r²SCAN": {"site_without_the_guest": {"neighbours": "12 Rh at a mean 2.69 Å", "Voronoi_volume_A3": 13.7}, "guest_to_neighbours_A": {"Rh": [2.67, 2.68, 2.68, 2.68, 2.68, 2.68, 2.68, 2.68, 2.68, 2.68, 2.68, 2.68]}, "guest_Voronoi_volume_A3": 13.5, "largest_move_of_the_host_A": 0.03, "guest_Bader_charge_e": 1.55}}], "at_the_boundary": [{"form": "in place of Rh, 2.2 Å from the plane", "such_places_per_nm2": 31.98, "r²SCAN": {"site_without_the_guest": {"neighbours": "12 Rh at a mean 2.69 Å", "Voronoi_volume_A3": 13.7}, "guest_to_neighbours_A": {"Rh": [2.66, 2.66, 2.66, 2.67, 2.67, 2.67, 2.67, 2.67, 2.67, 2.7, 2.7, 2.7]}, "guest_Voronoi_volume_A3": 13.5, "largest_move_of_the_host_A": 0.03, "guest_Bader_charge_e": 1.55, "segregation_energy_eV": -0.1}}, {"form": "in place of Rh, on the plane", "such_places_per_nm2": 15.99, "r²SCAN": {"site_without_the_guest": {"neighbours": "12 Rh at a mean 2.69 Å", "Voronoi_volume_A3": 13.8}, "guest_to_neighbours_A": {"Rh": [2.67, 2.67, 2.67, 2.67, 2.67, 2.67, 2.68, 2.68, 2.68, 2.68, 2.68, 2.68]}, "guest_Voronoi_volume_A3": 13.5, "largest_move_of_the_host_A": 0.03, "guest_Bader_charge_e": 1.55, "segregation_energy_eV": -0.03}}], "lowest_form": {"segregation_energy_eV": {"r²SCAN": -0.1, "PBEsol": -0.1, "RPBE": -0.08}, "agreement": "The methods agree on the sign. In r²SCAN, PBEsol and RPBE the boundary binds the guest. They span 0.02 eV, or 20% of the largest."}, "cohesion": {"method": "The cell is parted at the weakest cut that was found for the clean boundary (others may be as weak) by 13 Å of vacuum, with a dipole correction, and relaxed. The change in the work of separation is the guest's energy on the faces less that in its lowest form at the boundary (Rice and Wang's measure), so a positive one strengthens it and a negative one embrittles it. This is ideal brittle parting, with no plasticity, and it matters only as far as the guest gathers there. r²SCAN relaxed 1 of the potential's forms on the faces.", "lab_check": "This sort passed its lab check, of the sign of a guest's effect on cohesion in metals. Most of those measurements are loose, and the size of the change is unchecked.", "doubts": ["Some of these results are doubtful; see the notes after them."], "with_the_guest_in_its_lowest_form_on_or_just_under_either_face": {"form": "in place of Rh, 2.1 Å beneath the outermost plane of a face", "r²SCAN": {"site_without_the_guest": {"neighbours": "12 Rh at a mean 2.68 Å", "Voronoi_volume_A3": 13.5}, "guest_to_neighbours_A": {"Rh": [2.59, 2.59, 2.59, 2.66, 2.66, 2.66, 2.66, 2.66, 2.66, 2.74, 2.74, 2.74]}, "guest_Voronoi_volume_A3": 13.3, "largest_move_of_the_host_A": 0.03, "guest_Bader_charge_e": 1.57, "change_in_work_function_eV": -0.05, "segregation_energy_eV": -0.42}, "change_in_work_of_separation_eV_per_guest": {"r²SCAN": -0.32, "PBEsol": -0.31, "RPBE": -0.31}, "at_this_coverage": {"r²SCAN": {"J_m2": -0.07, "percent_of_the_clean_work": -1.6}}, "agreement": "The methods agree on the sign. In r²SCAN, PBEsol and RPBE it lowers the work of separation of the boundary. They span 0.01 eV, or 3% of the largest."}, "with_the_guest_left_where_that_cut_finds_it": "the same form", "notes_on_the_results": {"doubts": ["In r²SCAN, on the faces, the cell without the guest is magnetic, which may be an artefact."]}}, "structure": {"about": "The lowest form at the boundary, relaxed in r²SCAN, in Å, from the guest outwards. The boundary is normal to z.", "cell": [[8.062, 4.655, 0.0], [-8.062, 4.655, 0.0], [0.0, 0.0, 26.337]], "atoms": "Ti 0.00 0.00 0.00; Rh 0.00 1.56 2.16; Rh 1.35 -0.78 2.16; Rh -1.35 -0.78 2.16; Rh -2.67 0.00 -0.04; Rh -1.33 -2.31 -0.04; Rh 1.33 2.31 -0.04; Rh 2.67 0.00 -0.04; Rh -1.33 2.31 -0.04; Rh 1.33 -2.31 -0.04; Rh -1.34 0.77 -2.22; Rh 0.00 -1.54 -2.22; Rh 1.34 0.77 -2.22; Rh 2.68 1.55 2.16; Rh -2.69 1.55 2.16; Rh 0.00 -3.10 2.16; Rh -2.68 -1.55 -2.22; Rh 2.69 -1.55 -2.22; Rh 0.00 3.10 -2.22; Rh 0.00 0.00 4.35; Rh 1.34 3.88 2.16; Rh 4.03 -0.78 2.16; Rh -4.03 -0.78 2.16; Rh 4.03 2.33 -0.04; Rh -4.03 2.33 -0.04; Rh 0.00 -4.65 -0.04; Rh -1.34 -3.88 -2.22; Rh -4.03 0.78 -2.22; Rh 1.34 -3.88 -2.22; Rh -2.69 3.10 -2.22; Rh 4.03 0.78 -2.22; Rh -1.34 -0.77 -4.42; Rh 1.34 -0.77 -4.42; Rh 0.00 1.55 -4.42; Rh -1.34 -2.33 4.37; Rh -2.69 0.01 4.37; Rh -1.35 2.33 4.37; Rh 1.34 -2.33 4.37; Rh 2.69 0.01 4.37; Rh 1.35 2.33 4.37; Rh -5.37 0.00 -0.04; Rh 5.37 0.00 -0.04; Rh 0.00 -3.11 -4.44; Rh -2.70 1.56 -4.44; Rh 2.70 1.56 -4.44; Rh 5.37 1.55 2.16; Rh -5.38 1.55 2.16; Rh -5.37 -1.55 -2.22; Rh -2.68 -3.10 -4.42; Rh -4.02 -0.77 -4.42; Rh 2.68 -3.10 -4.42; Rh -1.34 3.87 -4.42; Rh 4.03 -0.77 -4.42; Rh 1.35 3.87 -4.42; Rh -4.03 -2.33 4.37; Rh 0.00 4.65 4.36; Rh 4.03 -2.33 4.36; Rh 0.00 0.00 -6.61; Rh 0.00 -1.55 6.55; Rh -1.34 0.78 6.55; Rh 1.34 0.78 6.55; Rh -5.37 0.00 4.36; Rh 5.38 0.00 4.36; Rh 6.72 -0.78 2.16; Rh -1.34 -2.32 -6.62; Rh -2.68 0.00 -6.62; Rh 1.35 -2.32 -6.62; Rh -1.34 2.33 -6.62; Rh 2.69 0.00 -6.62; Rh 1.35 2.33 -6.62; Rh -2.69 -1.55 6.55; Rh 2.69 -1.55 6.55; Rh 0.00 3.10 6.55; Rh -1.34 -3.88 6.55; Rh -4.03 0.78 6.55; Rh 4.03 0.78 6.55; Rh -4.03 -2.33 -6.62; Rh 0.00 -4.65 -6.62; Rh -4.03 2.33 -6.62; Rh -5.37 0.00 -6.62; Rh 5.38 0.00 -6.62; Rh -5.37 -1.55 6.55; Rh 5.37 -1.55 6.55; Rh -1.34 -0.77 8.75; Rh 1.35 -0.77 8.75; Rh 0.00 1.55 8.75; Rh 0.00 -1.55 -8.81; Rh -1.34 0.78 -8.81; Rh 1.35 0.78 -8.81; Rh 0.00 -3.10 8.75; Rh -2.68 1.55 8.75; Rh 2.69 1.55 8.75; Rh -2.68 -1.55 -8.80; Rh 2.69 -1.55 -8.80; Rh 0.00 3.11 -8.80; Rh -6.72 0.77 6.55; Rh -2.69 -3.10 8.75; Rh -4.03 -0.77 8.75; Rh 4.03 -0.77 8.75; Rh -1.34 -3.88 -8.81; Rh -4.03 0.78 -8.81; Rh 1.35 -3.88 -8.81; Rh 4.04 0.78 -8.81; Rh -5.37 1.55 8.75; Rh -5.37 -1.55 -8.81; Rh 5.38 -1.55 -8.81; Rh 0.00 0.00 10.94; Rh -6.72 -0.77 8.75; Rh 6.72 -0.77 8.75; Rh -1.34 -0.77 -11.01; Rh 1.35 -0.77 -11.01; Rh 0.01 1.56 -11.01; Rh -1.34 -2.32 10.94; Rh -2.68 0.00 10.94; Rh 1.35 -2.32 10.94; Rh -1.34 2.33 10.94; Rh 2.69 0.00 10.94; Rh 1.35 2.33 10.94; Rh 0.01 -3.10 -11.01; Rh -2.68 1.56 -11.01; Rh 2.69 1.56 -11.01; Rh -4.02 -0.77 -11.01; Rh -2.68 -3.10 -11.01; Rh 2.69 -3.10 -11.01; Rh 4.04 -0.77 -11.01; Rh -4.03 -2.32 10.94; Rh 0.00 -4.65 10.94; Rh 4.04 -2.32 10.94; Rh -5.37 0.00 10.94; Rh 5.38 0.00 10.94; Rh -6.71 -0.77 -11.01; Rh 6.73 -0.77 -11.01; Rh 0.00 -1.55 13.13; Rh -1.34 0.78 13.13; Rh 1.35 0.78 13.13; Rh -2.68 -1.55 13.13; Rh 0.00 3.11 13.13; Rh 2.69 -1.55 13.13; Rh -1.34 -3.88 13.13; Rh -4.03 0.78 13.13; Rh 1.35 -3.88 13.13; Rh 4.04 0.78 13.13; Rh -5.37 -1.55 13.13; Rh 5.38 -1.55 13.13"}, "run_times": ["relaxations with the learned potential PET-MAD, which propose the guest's sites, 3 runs (108 to 144 atoms): 81 to 129 s each on 16 vCPUs (AMD EPYC).", "r²SCAN relaxation, 8 runs (108 to 144 atoms): 90 to 250 s each on 8 vCPUs (AMD EPYC).", "r²SCAN single point, with a search for lower electronic states, in the DFT code, 5 runs (108 to 144 atoms): 33 to 108 s each on one H200.", "PBEsol stresses of the perfect crystal, for its lattice, in the DFT code (1 atoms): 6 s on 16 vCPUs (AMD EPYC).", "PBEsol single point, with a search for lower electronic states, in the DFT code, 2 runs (108 atoms): 144 to 244 s each on 8 vCPUs (AMD EPYC).", "RPBE stresses of the perfect crystal, for its lattice, in the DFT code (1 atoms): 5 s on 16 vCPUs (AMD EPYC).", "RPBE single point, with a search for lower electronic states, in the DFT code, 2 runs (108 atoms): 247 to 356 s each on 8 vCPUs (AMD EPYC).", "r²SCAN single point, with a search for lower electronic states, in the DFT code (144 atoms): 61 s on one H100.", "PBEsol single point, with a search for lower electronic states, in the DFT code (144 atoms): 877 s on 16 vCPUs (Intel Xeon).", "PBEsol single point, with a search for lower electronic states, in the DFT code, 2 runs (144 atoms): 31 to 54 s each on one H200.", "RPBE single point, with a search for lower electronic states, in the DFT code, 3 runs (144 atoms): 29 to 49 s each on one H200.", "r²SCAN relaxation, 3 runs (144 atoms): 736 to 2,789 s each on 16 vCPUs (AMD EPYC, Intel Xeon).", "r²SCAN single point, with a search for lower electronic states, in the DFT code (144 atoms): 2,783 s on 32 vCPUs (AMD EPYC).", "PBEsol single point, with a search for lower electronic states, in the DFT code (144 atoms): 46 s on one H100.", "RPBE single point, with a search for lower electronic states, in the DFT code (144 atoms): 59 s on one H100."]}